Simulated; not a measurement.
{"formula": "Ag4MnGe2S7", "space_group": "Cc", "property": "surface energy and band edges", "of": {"face": "(1 1 -1)", "terminations": ["S, with Ag at 0.35 Å beneath it as cut", "Ag, with S at 0.59 Å beneath it as cut"]}, "method": {"name": "r²SCAN on a slab", "program": "dft"}, "notes": ["The cut isn't flat, but goes round some atoms.", "The cut breaks 7.9 Ag–S (2.52 to 2.68 Å) and 1.8 Mn–S (2.42 to 2.45 Å) bonds per nm², for the two new faces together.", "The slab's two sides differ, so its energy and stress are their means, and any pair of numbers is in the order of the terminations.", "The slab is bare and stoichiometric. A learned potential (PET-OMat) chose its cut.", "The remaining notes are on the crystal's structure and ground state.", "r²SCAN can choose the wrong magnetic order, or give one to a crystal that really has none."], "caution": "Some of these results are doubtful; see the notes after them.", "structure": {"cell": {"a": 17.499, "b": 6.776, "c": 10.463, "beta": 93.29}, "sites": [["Ag", "4a", 0, 0.1222, 0], ["Ag", "4a", 0.0596, 0.3164, 0.3444], ["Ag", "4a", 0.2143, 0.3017, 0.0687], ["Ag", "4a", 0.2771, 0.1676, 0.4489], ["Mn", "4a", 0.4307, 0.1805, 0.1574], ["Ge", "4a", 0.1408, 0.1731, 0.7396], ["Ge", "4a", 0.3533, 0.3265, 0.7943], ["S", "4a", 0.0495, 0.2073, 0.582], ["S", "4a", 0.1042, 0.3332, 0.9072], ["S", "4a", 0.1745, 0.135, 0.2705], ["S", "4a", 0.245, 0.3348, 0.6575], ["S", "4a", 0.3353, 0.1785, 0.9788], ["S", "4a", 0.3846, 0.3615, 0.3368], ["S", "4a", 0.4443, 0.1753, 0.6916]], "relaxed_in": "r²SCAN", "starting_structure": "a guess, made by putting other elements into another crystal's structure, and relaxing or resizing it with learned potentials", "slab": {"atoms": 168, "thickness_A": 16.4, "surface_cell": {"a": 13.67, "b": 17.32, "gamma": 106.5}}}, "values": {"mean_surface_energy_J_per_m2": null, "ionisation_energy_eV": null, "electron_affinity_eV": null}, "ground_state": {"method": "r²SCAN", "program": "dft", "energy_above_hull_meV_per_atom": 1, "magnetic_order": "antiferromagnetic"}, "notes_on_the_results": {"notes": ["As cut, the slab has an electric field inside, from a polar cut or from charge that passes between its sides, and it wasn't relaxed. Another termination of this face needn't have one. Such a field tilts a slab's levels, and makes its energy depend on its thickness. So its figures are unreliable, and none is given as a value.", "The remaining notes are on the crystal's structure and ground state.", "Without a U, the gap in r²SCAN of a compound with moments on an open d shell can be several times too narrow."], "on_the_method": {"known_error": "None applies, since it gives no value."}}, "run_times": {"this_property": ["The learned potential PET-OMat, first guess at the structure, which DFT may not use (56 atoms): 11 s on 4 vCPUs (AMD EPYC).", "The learned potential PET-OMat, screening and relaxations of candidate slabs, 8 runs: from 8 s (at most 96 atoms) to 12 min (at most 173 atoms, 12 faces) on 16 vCPUs (AMD EPYC), summing to 23 min.", "r²SCAN single point, 25 runs (spin-polarised): from 36 s (56 atoms, 12 k-points) to 13 min (56 atoms, 160 k-points) on 16 vCPUs, summing to 1.9 h.", "r²SCAN single point, 8 runs (spin-polarised): from 12 min (168 atoms, 16 k-points, cell with vacuum) to 54 min (168 atoms, 24 k-points, cell with vacuum) on 32 vCPUs, summing to 3.4 h.", "r²SCAN relaxation in a fixed cell, 4 runs (spin-polarised, cell with vacuum): from 2.6 min (56 atoms, 4 k-points, 6 steps) to 5.6 min (112 atoms, 2 k-points, 6 steps) on 16 vCPUs, summing to 17 min.", "r²SCAN single point with band energies, 3 runs (spin-polarised): from 59 s (56 atoms, 8 k-points, bands at 1 k-point) to 16 min (168 atoms, 4 k-points, bands at 14 k-points, cell with vacuum) on 16 vCPUs, summing to 29 min.", "HSE06 single point with band energies (56 atoms, 4 k-points, bands at 1 k-point, spin-polarised): 1.9 min on 32 vCPUs (AMD EPYC).", "HSE06 single point, 2 runs (spin-polarised, cell with vacuum): 6.5 min (112 atoms, 1 k-point) and 11 min (56 atoms, 4 k-points) on 16 vCPUs (Intel Xeon).", "Together these used 164 vCPU-hours.", "These runs were for 10 cuts of its faces together."]}}